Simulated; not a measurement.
{"property": "migration barrier, by several methods", "host": "InGaAs2", "host_structure": "ordered zinc-blende", "defect": "interstitial Cr", "charge": 1, "unpaired_electrons": 5, "definition": "The highest point of the lowest path that was found on which the guest can travel without end in at least one direction, counted from the defect's lowest form (a form is a relaxed local minimum), at a fixed charge and spin. As for diffusion in equilibrium, the path needn't pass through that form, though a guest that starts there has to get out of it first. The guest may take a host atom's site while that atom stays beside it (within 3.3 Å for the lowest form, unless the path has a lower one, and about 4.7 Å on the way, or 0.3 Å more in the larger cell). It leaves out the energy to form the defect, and any trapping at others. That path is r²SCAN's, for travel within the (0 0 1) plane. A rough first look in r²SCAN tried the charges +2, +1 and 0, and set aside 0, for which it had no lowest form that held its carriers. This one was taken as the lowest of the rest over part of the gap. It needn't be the stable one at a given Fermi level.", "in_every_method": "The structures are r²SCAN's, in fixed supercells on the host's r²SCAN lattice, and the other methods' values are at those. A method shares the doubts of those that it builds on. There is no zero-point, thermal or spin–orbit term, and the two functionals have no added dispersion term. The number of unpaired electrons is held. A charged cell has a uniform background, and no correction, which would nearly cancel in a barrier.", "check_against_measurements": "The measured barriers were of guests and vacancies, mostly in silicon, all under 2.1 eV, and none of a halogen. RPA+ and CCSD(T) came no nearer than r²SCAN. The search can miss a lower form or path, which no later method would mend, and a measured barrier can include trapping or be along a harder direction.", "methods": [{"method": "r²SCAN", "program": "dft", "how": "Plane-wave PAW DFT, on the host's r²SCAN lattice, with the supercell fixed and all atoms free. Forms were relaxed from many starts and joined by climbing-image elastic bands, in r²SCAN at 420 eV, in 64 sites with 2×2×2 k-points. The search then went on from its low forms and hops in 144 sites with one mean-value k-point. In all it took 93 relaxations and 38 bands in r²SCAN. r²SCAN's barrier is from single points on the deciding structures, at 520 eV with 2×2×2 k-points. Those runs were made earlier, and aren't among the times below.", "known_error": "It missed 20 measured barriers in covalent semiconductors by 0.11 eV on average (at worst 0.75 too low).", "barrier_eV": 0.38}, {"method": "HSE06", "program": "dft", "how": "r²SCAN's value, plus the change from r²SCAN to HSE06 in self-consistent single points, in 64 sites at 520 eV with 2×2×2 k-points.", "known_error": "It missed 20 measured barriers in covalent semiconductors by 0.14 eV on average (at worst 0.76 too low).", "barrier_eV": 0.42}, {"method": "RPA+ on r²SCAN's orbitals", "program": "dft", "how": "r²SCAN's value, plus the change from r²SCAN to exact exchange with random-phase correlation and a local short-range correction, evaluated once on r²SCAN's orbitals. That is for the whole cell of 64 sites at 500 eV, without the cores' correlation, at the one k-point (½, ½, 0).", "known_error": "It missed 19 measured barriers in covalent semiconductors by 0.11 eV on average (at worst 0.78 too low). Another k-point moved its change by up to 0.24 eV in a test with a small gap, and by 0.03 or less in four others.", "barrier_eV": 0.4, "each_run_with_its_scf": ["53.6 minutes on 60 vCPUs, with 36 GiB", "67.1 minutes on 60 vCPUs, with 36 GiB"]}, {"method": "RPA+ on HSE06's orbitals", "program": "dft", "how": "HSE06's value, plus the change from HSE06 to exact exchange with random-phase correlation and a local short-range correction, evaluated once on HSE06's orbitals. That is for the whole cell of 64 sites at 500 eV, without the cores' correlation, at the one k-point (½, ½, 0).", "known_error": "It missed 20 measured barriers in covalent semiconductors by 0.11 eV on average (at worst 0.77 too low). Other k-points moved its change by up to 0.05 eV in five hops in Si and Ge.", "doubts": ["Some of these results are doubtful; see the notes after them."], "barrier_eV": 0.41, "each_run_with_its_scf": ["124.1 minutes on 60 vCPUs, with 66 GiB", "76.6 minutes on 60 vCPUs, with 66 GiB"], "notes_on_the_results": {"doubts": ["The program warned of gap_may_close, as given below."]}}, {"method": "CCSD(T) embedded in RPA+", "program": "dft", "how": "The value in RPA+ on HSE06's orbitals, plus the change when coupled cluster with singles, doubles and perturbative triples replaces it for a region around the defect, in the same cell and at the same k-point. It keeps about 8 to 11 virtual natural orbitals for each occupied one, with an MP2 correction for more. The rest of the crystal stays in RPA+.", "known_error": "It missed 20 measured barriers in covalent semiconductors by 0.11 eV on average (at worst 0.73 too low). A larger region or more virtual orbitals moved it by up to 0.03 eV in five simple closed-shell hops.", "why_null": "It wasn't run, since a region of whole shells, with all the nearest neighbours of the atoms that change, would have over about 33 occupied orbitals, the limit that was set for these machines' memory.", "barrier_eV": null}], "warnings_in_those_runs": {"gap_may_close": "In an SCF for embedding: The band gap may be spurious or overestimated because this calculation uses exact exchange with too few k-points."}, "structures": {"about": "r²SCAN's places in the smaller cell, in Å, of the atoms near the change, at the minimum and then at the saddle, where like atoms are paired by nearness. The saddle needn't lie beside the minimum, so the arrows needn't show a single hop, and an atom's periodic image may be nearer to the guest than the place that is shown.", "unit_cell_ang": [[4.153, 0.0, 0.0], [0.0, 4.153, 0.0], [0.0, 0.0, 5.924]], "supercell_ang": [[0.0, 0.0, 11.847], [8.305, 8.305, 5.924], [-8.305, 8.305, -5.924]], "atoms": ["Cr 0.00 0.00 0.00 → 1.09 -0.01 -0.70", "As 2.14 -0.01 1.42 → 2.15 -0.01 1.54", "As -0.02 -2.16 -1.40 → -0.06 -2.15 -1.40", "As -0.02 2.14 -1.41 → -0.06 2.13 -1.40", "As -2.16 -0.01 1.40 → -2.06 -0.01 1.35", "Ga 2.10 -2.12 0.01 → 2.16 -2.23 0.09", "Ga 2.10 2.10 0.00 → 2.16 2.21 0.09", "In -0.02 -0.01 -3.02 → -0.15 -0.01 -3.16", "Ga -2.13 2.10 0.00 → -2.11 2.07 0.00", "Ga -2.13 -2.12 0.00 → -2.11 -2.09 0.00", "In -0.02 -0.01 3.03 → -0.02 -0.01 3.00"]}, "run_times": ["r²SCAN single point, in the DFT code, 2 runs (65 atoms): 75 to 82 s each on 16 vCPUs (AMD EPYC).", "HSE06 single point, in the DFT code, 2 runs (65 atoms): 466 to 469 s each on 16 vCPUs (AMD EPYC).", "RPA+ single point on r²SCAN's orbitals, in the DFT code, 2 runs (65 atoms): 3,220 to 4,029 s each on 60 vCPUs (Intel Xeon).", "RPA+ single point on HSE06's orbitals, in the DFT code, 2 runs (65 atoms): 4,596 to 7,449 s each on 60 vCPUs (Intel Xeon)."]}